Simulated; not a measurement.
{"material": "amorphous Al₆₁Si₃₁Sr₈ oxide", "family": "silicate, aluminate and oxynitride glasses", "design": {"Al": 61, "Mg": 0, "Sr": 8, "La": 0, "Y": 0, "Sc": 0, "Ta": 0, "Ti": 0, "nitrogen": 0}, "nominal_atomic_percent": {"Al": 23.33, "Si": 11.86, "Sr": 3.06, "O": 61.76}, "method": "One small cell of this glass, which a learned potential quenched from the melt. r²SCAN in the DFT code relaxed the atoms without spin, in a cell whose volume the potential had set, and HSE06 was run on the result. A gap lies between a cell's highest filled and lowest empty levels at Γ, so tail and defect states count. The formation energy is from the elements' crystals and O₂ and N₂ molecules, with no correction. The quench is many orders of magnitude faster than any real melt's, and the glass has no hydrogen or pores, so a deposited film may be denser or lighter. This composition may crystallise or unmix when it is really melted.", "check_against_measurements": "None of these values has been checked against measurements.", "atoms_in_the_cell": {"Al": 18, "O": 48, "Si": 9, "Sr": 3}, "shows_crystalline_order": false, "formation_energy_ev_per_atom": -3.081, "r2scan_gap_ev": 4.448, "hse06_gap_ev": 5.549, "relaxation": {"converged": true, "steps": 5, "energy_change_ev": -0.063, "largest_force_left_ev_per_angstrom": 0.049}, "structure_from_the_learned_potential": {"cubic_cell_side_angstrom": 10.095, "positions_angstrom": {"Al": [[1.958, 3.377, 5.538], [7.976, 0.779, 8.684], [6.401, 5.65, 1.779], [3.655, 8.25, 3.538], [6.843, 8.322, 6.842], [4.018, 9.422, 6.461], [6.163, 4.659, 4.557], [7.472, 1.801, 4.179], [3.533, 5.392, 3.243], [4.267, 6.522, 0.055], [7.502, 3.462, 9.882], [9.623, 8.682, 3.548], [4.911, 1.553, 8.439], [1.74, 5.047, 0.725], [8.085, 0.639, 1.712], [5.195, 6.21, 7.05], [9.69, 3.162, 2.117], [2.599, 2.675, 2.643]], "O": [[6.487, 1.34, 1.678], [4.106, 3.067, 8.292], [7.958, 6.288, 2.231], [2.552, 4.583, 6.685], [9.74, 4.584, 3.057], [9.486, 6.564, 7.826], [7.759, 5.27, 4.636], [7.846, 5.127, 9.425], [2.605, 9.071, 7.485], [3.343, 5.528, 1.367], [3.761, 8.047, 9.623], [1.522, 9.248, 9.945], [4.178, 2.663, 1.983], [1.997, 4.33, 9.248], [7.974, 9.268, 2.864], [1.051, 6.679, 0.696], [5.39, 8.342, 3.354], [6.663, 2.044, 8.999], [7.416, 8.408, 5.204], [6.401, 3.902, 1.176], [5.303, 5.351, 3.15], [5.049, 0.554, 7.044], [5.046, 7.948, 6.623], [5.881, 6.671, 0.54], [6.33, 0.523, 4.294], [2.738, 8.431, 2.082], [0.109, 8.726, 1.911], [3.598, 0.66, 9.35], [8.1, 2.114, 5.682], [3.214, 9.5, 4.801], [8.644, 0.219, 0.141], [1.357, 3.389, 1.545], [6.918, 6.568, 7.458], [2.684, 3.921, 3.931], [6.311, 3.068, 3.656], [2.162, 1.629, 5.626], [1.943, 1.154, 3.093], [3.026, 6.744, 4.182], [7.553, 9.326, 8.028], [9.268, 1.836, 7.933], [8.823, 1.781, 2.925], [4.172, 5.688, 8.478], [5.186, 4.964, 5.903], [8.991, 2.93, 0.543], [8.216, 4.18, 7.17], [9.706, 7.024, 4.129], [0.585, 9.569, 4.657], [0.277, 3.471, 5.953]], "Si": [[8.805, 5.786, 3.548], [3.194, 4.347, 8.145], [1.891, 0.454, 4.552], [8.224, 5.6, 7.905], [5.752, 2.678, 2.115], [9.068, 2.889, 6.658], [6.662, 9.104, 3.944], [1.441, 8.219, 1.178], [2.947, 9.288, 9.079]], "Sr": [[1.155, 6.931, 6.141], [8.487, 7.69, 0.066], [0.994, 1.768, 9.567]]}}, "structure_relaxed_by_dft": {"cubic_cell_side_angstrom": 10.095, "positions_angstrom": {"Al": [[1.96, 3.38, 5.558], [7.969, 0.772, 8.667], [6.409, 5.651, 1.783], [3.654, 8.255, 3.531], [6.852, 8.325, 6.821], [4.015, 9.414, 6.447], [6.172, 4.666, 4.578], [7.472, 1.799, 4.198], [3.548, 5.408, 3.269], [4.275, 6.526, 0.073], [7.491, 3.45, 9.872], [9.614, 8.682, 3.529], [4.896, 1.546, 8.414], [1.753, 5.044, 0.73], [8.071, 0.64, 1.706], [5.212, 6.207, 7.049], [9.666, 3.168, 2.118], [2.606, 2.694, 2.646]], "O": [[6.476, 1.344, 1.664], [4.094, 3.063, 8.269], [7.972, 6.276, 2.226], [2.545, 4.6, 6.694], [9.738, 4.57, 3.084], [9.489, 6.548, 7.832], [7.76, 5.294, 4.654], [7.828, 5.123, 9.418], [2.615, 9.024, 7.478], [3.346, 5.534, 1.39], [3.772, 8.045, 9.63], [1.514, 9.218, 9.919], [4.183, 2.686, 1.99], [2.007, 4.342, 9.25], [7.968, 9.264, 2.851], [1.063, 6.669, 0.689], [5.386, 8.34, 3.365], [6.657, 2.027, 8.986], [7.43, 8.409, 5.186], [6.401, 3.907, 1.177], [5.319, 5.369, 3.172], [5.045, 0.537, 7.033], [5.053, 7.942, 6.597], [5.884, 6.697, 0.564], [6.328, 0.523, 4.293], [2.729, 8.43, 2.08], [0.093, 8.721, 1.889], [3.568, 0.651, 9.317], [8.106, 2.083, 5.705], [3.205, 9.501, 4.794], [8.625, 0.22, 0.134], [1.35, 3.388, 1.543], [6.93, 6.573, 7.453], [2.68, 3.93, 3.938], [6.325, 3.077, 3.662], [2.163, 1.625, 5.638], [1.945, 1.173, 3.094], [3.035, 6.759, 4.203], [7.556, 9.311, 8.027], [9.273, 1.834, 7.947], [8.813, 1.776, 2.921], [4.184, 5.691, 8.485], [5.199, 4.936, 5.931], [8.993, 2.947, 0.536], [8.203, 4.162, 7.174], [9.715, 7.027, 4.119], [0.58, 9.583, 4.628], [0.282, 3.471, 5.973]], "Si": [[8.805, 5.793, 3.553], [3.204, 4.357, 8.147], [1.889, 0.461, 4.55], [8.222, 5.592, 7.906], [5.759, 2.689, 2.123], [9.067, 2.881, 6.669], [6.667, 9.107, 3.94], [1.436, 8.21, 1.169], [2.945, 9.266, 9.07]], "Sr": [[1.156, 6.987, 6.173], [8.451, 7.703, 0.044], [1.01, 1.757, 9.56]]}}, "run_times": ["a learned potential's quench at 7 K/ps in LAMMPS, 4 melts to a run, 4 runs (397 to 403 atoms): 2,850 to 2,898 s each on 4 vCPUs (Intel Xeon).", "a learned potential's quench of 6 small cells in LAMMPS (78 atoms): 244 s on 4 vCPUs (AMD EPYC).", "r²SCAN relaxation, 6 runs (76 to 79 atoms): 23 to 36 s each on 16 vCPUs (Intel Xeon).", "r²SCAN single point, 6 runs (76 to 79 atoms): 7 to 15 s each on 16 vCPUs (Intel Xeon).", "HSE06 single point, 6 runs (76 to 79 atoms): 20 to 32 s each on 16 vCPUs (AMD EPYC, Intel Xeon)."]}